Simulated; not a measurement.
{"step": "SiCl2* → SiCl* + Cl*", "face": "Ru(0001)", "method": "r²SCAN+rVV10 single points in two plane-wave PAW programs, our DFT code and VASP 6.6.1 (at 600 eV, mostly on its GW or hard potentials, with real-space projectors and from a rough start in RPBE), on a saddle and the minima on its two sides, as rev-vdW-DF2 made them from a learned potential's path. They share the slab of 64 atoms, the k-mesh and the smearing. Both values are without spin, so that they can be compared. rev-vdW-DF2 found no moment at the saddle, though r²SCAN may have a lower, magnetic state. The minima needn't be the lowest states of the reactants and products, and a star marks what is adsorbed. This tests the programs, and says nothing of the functional's own error.", "bonded": {"before": "Cl to 1 Ru; Si to 3 Ru", "top": "Cl to 1 Ru; Si to 3 Ru", "after": "Cl to 3 Ru; Si to 3 Ru"}, "top_above_the_minimum_before_it_eV": {"our DFT code": 0.079, "VASP": 0.084, "difference": "0.005 eV, of values near zero"}, "top_above_the_minimum_after_it_eV": {"our DFT code": 0.871, "VASP": 0.871, "difference": "0.000 eV, 0.0% of their mean size"}, "run_times": ["r²SCAN+rVV10 single point on a slab in our DFT code, with a search for lower electronic states, 3 runs (67 atoms): 129 to 431 s each on 16 vCPUs (AMD EPYC, Intel Xeon)."]}